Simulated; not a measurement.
{"subject": "Diffusion of the N vacancy along the Σ5 (210)[001] symmetric tilt boundary of TiN (rock salt)", "series": ["Vacancies, alone or with a guest, diffusing along the Σ5 (210)[001] symmetric tilt boundary of TiN (rock salt), in which the moving element changes", "Diffusion of the N vacancy along grain boundaries of TiN (rock salt), in which the boundary changes"], "method": "Plane-wave PAW r²SCAN, at a cutoff of 510 eV, with no spin–orbit coupling, zero-point energy, tunnelling or entropy. The periodic cell has 208 sites and one defect, 8.5 Å from its images. Its size is fixed, as are the atoms at its second boundary, 13.3 Å away. The perfect crystal's cell has 128 sites, and meshes that are about as dense. A learned potential proposed the defect's forms and the hops between them, some of several atoms at once, within about 4.5 Å of the boundary. An optimiser of ours then relaxed on r²SCAN's forces the forms that might be lowest, and the forms and saddles of the lowest routes, aiming at 0.03 eV/Å, on 5 k-points and with a Gaussian smearing of 0.25 eV. Those runs had no spin. Hops in which atoms pass from site to site in a ring round the cell were left out. Each relaxed hop was traced from end to end, in steps that move no atom by more than about 1 Å, so a short one may have no points but its ends and its top. No frequencies were calculated. Each energy is a single point on 28 k-points, with a search for lower electronic states, extrapolated from a smearing of 0.15 eV. There the program solves a few k-points and interpolates to the rest, and the search's trials take a coarser mesh. The other methods are such single points on r²SCAN's deciding structures, on 28 k-points, scaled to their own volume of TiN: PBEsol (480 eV, lengths × 0.9931) and RPBE (480 eV, lengths × 1.01). Lengths, charges and moments are r²SCAN's. A route is a chain of hops that carries the defect on without end, at least partly along the named direction, and its migration barrier is its highest point over that defect's lowest form. Of the host's atoms only N was sent from site to site, so forms and routes with antisites weren't sought, though any that turned up count. They could raise or lower the barrier. The clean boundary has the crystal's composition, and a strongly bound defect may mean that a real one doesn't. Each migration barrier counts from the lowest state in its own cell, so where the boundary binds the mover it can have a higher one than the crystal and still carry more.", "known_errors": "In random cases without a gap, a second search, twice as hard and on another potential, changed the easiest direction's value by 0.03 eV on average (2% of the mean value), and by over 0.1 eV in 4 of 32, and the other direction's by 0.02 eV on average (1% of the mean value), and by over 0.1 eV in 3 of 32. In tests, mostly of metals' grain boundaries, a new search in a cell of about twice the area changed the easiest direction's value by 0.15 eV on average (8% of the mean value), and by over 0.1 eV in 7 of 12, and the other direction's by 0.13 eV on average (6% of the mean value), and by over 0.1 eV in 3 of 11. One ordered boundary or interface at 0 K isn't a real one, which is more disordered and has many routes.", "lab_check": "Too few measurements could be compared to pass or fail our migration barriers in conducting compounds. The mean error of r²SCAN was 1.56 eV for 3 loosely measured activation energies of guests in films of TiN (205% of their size, with all of ours too high). Such measurements disagree widely, and a film may have open gaps between its grains.", "clean_boundary": {"method": "r²SCAN", "crystal": "rock salt", "sigma": 5, "disorientation_deg": 36.87, "energy_J_m2": 1.81, "excess_volume_A": 0.96, "work_of_separation_J_m2": 2.73, "roomiest_hole_radius_A": 2.38, "roomiest_hole_radius_in_the_bulk_A": 1.83, "repeat_in_coincidence_cells": 1, "found_by": "A search of 659 trials on interatomic potentials, ranked by the learned PET-MAD, varied the grains' slide, the boundary's number of atoms and its repeat, at the crystal's composition. r²SCAN relaxed the lowest candidates, and this is the lowest of those that ended soundly, or the simplest that ties with it."}, "in_the_perfect_crystal": [{"defect": "the N vacancy", "searched": {"PET-MAD": {"starts": 5, "forms": 3, "paths": 4}, "r²SCAN": {"forms": 2, "paths": 1}}, "forms": [{"form": "A", "emptiest_N_site_before_it_was_emptied": {"neighbours_A": {"Ti": [2.12, 2.12, 2.12, 2.12, 2.12, 2.12]}, "next_atom_beyond_those_A": 2.99, "Voronoi_volume_A3": 9.5}, "nearest_atom_to_that_site_now_A": 2.19, "over_the_lowest_form_eV": {"r²SCAN": 0.0}}, {"form": "B", "emptiest_N_site_before_it_was_emptied": {"neighbours_A": {"Ti": [2.12, 2.12, 2.12, 2.12, 2.12, 2.12]}, "next_atom_beyond_those_A": 2.99, "Voronoi_volume_A3": 9.5}, "nearest_atom_to_that_site_now_A": 2.13, "over_the_lowest_form_eV": {"r²SCAN": 7.37}}], "main_hops": [{"hop": 1, "between_forms": ["A", "A"], "atoms_that_move_A": [["N", 2.97]], "N_at_the_top": {"neighbours_A": {"Ti": [1.82, 1.82, 2.07, 2.1]}, "next_atom_beyond_those_A": 2.39, "Voronoi_volume_A3": 10.5, "Bader_charge_e": -1.61}, "top_over_its_two_ends_eV": {"r²SCAN": [3.78, 3.78]}, "top_over_the_lowest_form_eV": {"r²SCAN": 3.78}}], "lowest_route_in_any_direction": {"hops_in_a_repeat": 1, "repeat_A": 3.0, "highest_hop": 1, "migration_barrier_eV": {"r²SCAN": 3.78, "PBEsol": 3.71, "RPBE": 3.33}}}], "at_the_boundary": [{"defect": "the N vacancy", "searched": {"PET-MAD": {"starts": 20, "forms": 16, "paths": 121}, "r²SCAN": {"forms": 8, "paths": 3, "further_tops_looked_at": 9}}, "forms": [{"form": "A", "emptiest_N_site_before_it_was_emptied": {"height_A": 4.73, "neighbours_A": {"Ti": [2.12, 2.12, 2.12, 2.12, 2.12, 2.14]}, "next_atom_beyond_those_A": 2.97, "Voronoi_volume_A3": 9.6}, "nearest_atom_to_that_site_now_A": 2.19, "over_the_lowest_form_eV": {"r²SCAN": 0.0}}, {"form": "B", "emptiest_N_site_before_it_was_emptied": {"height_A": 0.98, "neighbours_A": {"Ti": [2.0, 2.07, 2.1, 2.12, 2.12]}, "next_atom_beyond_those_A": 2.89, "Voronoi_volume_A3": 11.7}, "nearest_atom_to_that_site_now_A": 2.02, "over_the_lowest_form_eV": {"r²SCAN": 0.32}}, {"form": "C", "emptiest_N_site_before_it_was_emptied": {"height_A": 2.81, "neighbours_A": {"Ti": [2.09, 2.1, 2.12, 2.12, 2.12, 2.15]}, "next_atom_beyond_those_A": 2.97, "Voronoi_volume_A3": 9.5}, "nearest_atom_to_that_site_now_A": 2.09, "over_the_lowest_form_eV": {"r²SCAN": 0.35}}, {"form": "D", "emptiest_N_site_before_it_was_emptied": {"height_A": 3.79, "neighbours_A": {"Ti": [1.96, 2.09, 2.12, 2.12, 2.17, 2.22]}, "next_atom_beyond_those_A": 2.94, "Voronoi_volume_A3": 9.4}, "nearest_atom_to_that_site_now_A": 2.11, "over_the_lowest_form_eV": {"r²SCAN": 0.39}}, {"form": "E", "emptiest_N_site_before_it_was_emptied": {"height_A": 1.88, "neighbours_A": {"Ti": [1.94, 2.01, 2.12, 2.12, 2.17]}, "next_atom_beyond_those_A": 2.93, "Voronoi_volume_A3": 12.5}, "nearest_atom_to_that_site_now_A": 1.94, "over_the_lowest_form_eV": {"r²SCAN": 0.58}}, {"form": "F", "emptiest_N_site_before_it_was_emptied": {"height_A": 0.98, "neighbours_A": {"Ti": [2.0, 2.07, 2.1, 2.12, 2.12]}, "next_atom_beyond_those_A": 2.89, "Voronoi_volume_A3": 11.7}, "nearest_atom_to_that_site_now_A": 1.91, "host_atoms_well_off_their_sites": 1, "over_the_lowest_form_eV": {"r²SCAN": 2.33}}, {"form": "G", "emptiest_N_site_before_it_was_emptied": {"height_A": 0.98, "neighbours_A": {"Ti": [2.0, 2.07, 2.1, 2.12, 2.12]}, "next_atom_beyond_those_A": 2.89, "Voronoi_volume_A3": 11.7}, "nearest_atom_to_that_site_now_A": 1.92, "host_atoms_well_off_their_sites": 1, "over_the_lowest_form_eV": {"r²SCAN": 2.43}}, {"form": "H", "emptiest_N_site_before_it_was_emptied": {"height_A": 1.88, "neighbours_A": {"Ti": [1.94, 2.01, 2.12, 2.12, 2.17]}, "next_atom_beyond_those_A": 2.93, "Voronoi_volume_A3": 12.5}, "nearest_atom_to_that_site_now_A": 1.94, "host_atoms_well_off_their_sites": 1, "over_the_lowest_form_eV": {"r²SCAN": 2.6}}], "main_hops": [{"hop": 1, "between_forms": ["F", "B"], "atoms_that_move_A": [["N", 1.88]], "N_at_the_top": {"height_A": 0.64, "neighbours_A": {"Ti": [1.88, 1.93]}, "next_atom_beyond_those_A": 2.63, "Voronoi_volume_A3": 15.0, "Bader_charge_e": -1.59}, "top_over_its_two_ends_eV": {"r²SCAN": [0.12, 2.13]}, "top_over_the_lowest_form_eV": {"r²SCAN": 2.45}}, {"hop": 2, "between_forms": ["E", "F"], "atoms_that_move_A": [["N", 2.07]], "N_at_the_top": {"height_A": 0.5, "neighbours_A": {"Ti": [1.83, 1.91, 1.97]}, "next_atom_beyond_those_A": 2.57, "Voronoi_volume_A3": 14.8, "Bader_charge_e": -1.62}, "top_over_its_two_ends_eV": {"r²SCAN": [1.9, 0.16]}, "top_over_the_lowest_form_eV": {"r²SCAN": 2.48}}, {"hop": 3, "between_forms": ["B", "E"], "atoms_that_move_A": [["N", 3.08]], "N_at_the_top": {"height_A": 0.75, "neighbours_A": {"Ti": [2.0, 2.12, 2.14, 2.37]}, "next_atom_beyond_those_A": 2.64, "Voronoi_volume_A3": 15.1, "Bader_charge_e": -1.67, "moment_muB": 0.01}, "top_over_its_two_ends_eV": {"r²SCAN": [2.28, 2.02]}, "top_over_the_lowest_form_eV": {"r²SCAN": 2.6}}], "lowest_route_along_[001]": {"hops_in_a_repeat": 4, "repeat_A": {"[001]": 4.23, "[1-20]": 0.0}, "highest_hop": 2, "migration_barrier_eV": {"r²SCAN": 2.48, "PBEsol": 2.5, "RPBE": 2.33}}, "lowest_route_along_[1-20]": {"hops_in_a_repeat": 3, "repeat_A": {"[001]": 2.12, "[1-20]": 4.73}, "highest_hop": 3, "migration_barrier_eV": {"r²SCAN": 2.6, "PBEsol": 2.67, "RPBE": 2.6}}}], "result": {"in the perfect crystal": {"migration_barrier_eV": {"r²SCAN": 3.78, "PBEsol": 3.71, "RPBE": 3.33}}, "along [001]": {"migration_barrier_eV": {"r²SCAN": 2.48, "PBEsol": 2.5, "RPBE": 2.33}}, "along [1-20]": {"migration_barrier_eV": {"r²SCAN": 2.6, "PBEsol": 2.67, "RPBE": 2.6}}, "segregation_energy_eV_negative_if_bound": {"r²SCAN": -0.01, "PBEsol": -0.01, "RPBE": 0.0}, "easiest_top_over_the_lowest_state_in_the_perfect_crystal_eV": {"r²SCAN": 2.47, "PBEsol": 2.49, "RPBE": 2.33}, "easiest_direction_less_the_perfect_crystal_eV": {"r²SCAN": -1.3, "PBEsol": -1.21, "RPBE": -1.0}, "agreement": "The methods agree on the sign. In r²SCAN, PBEsol and RPBE the migration barrier is lower along the boundary. They span 0.30 eV, or 23% of the largest.", "with_the_segregation_energy_counted": {"about": "That difference plus the segregation energy is the change in the activation energy of the flux that this defect carries, while it's dilute and in equilibrium with the perfect crystal. A strongly bound one soon fills its sites, and then gains less. Another defect may carry more.", "easiest_direction_less_the_perfect_crystal_eV": {"r²SCAN": -1.31, "PBEsol": -1.23, "RPBE": -1.0}, "agreement": "The methods agree on the sign. In r²SCAN, PBEsol and RPBE that flux has a lower activation energy along the boundary. They span 0.31 eV, or 24% of the largest."}, "log10_rates": {"about": "The common logarithm of (kT/h) exp(−E/kT), per second, with that migration barrier as E. The prefactor is assumed, and entropies and correlation are left out, so it may be off by a few powers of ten. It's for a defect that is already there.", "at_100_C": {"easiest direction": {"r²SCAN": -20.6, "PBEsol": -20.9, "RPBE": -18.6, "spread": 2.3}, "perfect crystal": {"r²SCAN": -38.2, "PBEsol": -37.2, "RPBE": -32.1, "spread": 6.1}}, "at_400_C": {"easiest direction": {"r²SCAN": -5.4, "PBEsol": -5.6, "RPBE": -4.3, "spread": 1.3}, "perfect crystal": {"r²SCAN": -15.2, "PBEsol": -14.6, "RPBE": -11.8, "spread": 3.4}}}}, "structures": {"of": "the N vacancy, at the boundary, relaxed in r²SCAN", "cell_A": [[8.4644, 0.0, 0.0], [0.0, 9.4634, 0.0], [0.0, 0.0, 26.5286]], "boundary_at_z_A": 13.26, "symbols": "Ti Ti Ti Ti Ti Ti Ti Ti N N N N N N N N N N N N N N N N Ti Ti Ti Ti Ti Ti Ti Ti Ti Ti Ti Ti Ti Ti Ti Ti Ti Ti Ti Ti Ti Ti Ti Ti Ti Ti Ti Ti Ti Ti Ti Ti Ti Ti Ti Ti Ti Ti Ti Ti Ti Ti Ti Ti Ti Ti Ti Ti Ti Ti Ti Ti Ti Ti Ti Ti Ti Ti Ti Ti Ti Ti Ti Ti Ti Ti Ti Ti Ti Ti Ti Ti Ti Ti Ti Ti Ti Ti Ti Ti Ti Ti Ti Ti Ti Ti Ti Ti Ti Ti Ti Ti Ti Ti Ti Ti N N N N N N N N N N N N N N N N N N N N N N N N N N N N N N N N N N N N N N N N N N N N N N N N N N N N N N N N N N N N N N N N N N N N N N N N N N N N N N N N N N N N N N N", "lowest_form_A": [[2.12, 4.11, 1.01], [0.0, 4.11, 25.52], [6.35, 4.11, 1.01], [4.23, 4.11, 25.52], [4.23, 8.84, 1.01], [2.12, 8.84, 25.52], [8.46, 8.84, 1.01], [6.35, 8.84, 25.52], [0.0, 4.19, 0.98], [2.12, 2.37, 1.88], [0.0, 2.37, 24.65], [2.12, 4.19, 25.55], [4.23, 4.19, 0.98], [6.35, 2.37, 1.88], [4.23, 2.37, 24.65], [6.35, 4.19, 25.55], [2.12, 8.93, 0.98], [4.23, 7.1, 1.88], [2.12, 7.1, 24.65], [4.23, 8.93, 25.55], [6.35, 8.93, 0.98], [8.46, 7.1, 1.88], [6.35, 7.1, 24.65], [8.46, 8.93, 25.55], [0.0, 2.42, 2.04], [2.12, 0.56, 2.76], [2.12, 3.34, 3.82], [0.01, 1.39, 4.75], [-0.01, 4.24, 5.68], [2.12, 2.36, 6.62], [-0.02, 0.5, 7.6], [0.08, 3.34, 8.52], [2.12, 1.38, 9.45], [2.12, 4.18, 10.51], [-0.04, 2.32, 11.2], [2.12, 0.64, 12.25], [0.0, 0.63, 14.28], [2.12, 2.32, 15.31], [-0.0, 4.17, 16.04], [-0.0, 1.39, 17.09], [2.12, 3.35, 18.02], [2.12, 0.49, 18.93], [0.0, 2.37, 19.9], [2.12, 4.25, 20.87], [2.12, 1.39, 21.78], [0.0, 3.34, 22.71], [-0.0, 0.56, 23.76], [2.12, 2.42, 24.48], [4.23, 2.42, 2.04], [6.35, 0.56, 2.77], [6.35, 3.34, 3.82], [4.22, 1.39, 4.75], [4.25, 4.24, 5.68], [6.35, 2.35, 6.56], [4.25, 0.51, 7.6], [4.15, 3.34, 8.52], [6.35, 1.32, 9.46], [6.35, 4.22, 10.57], [4.27, 2.32, 11.2], [6.35, 0.62, 12.26], [4.23, 0.63, 14.28], [6.35, 2.32, 15.31], [4.23, 4.17, 16.04], [4.23, 1.39, 17.09], [6.35, 3.35, 18.02], [6.35, 0.49, 18.93], [4.23, 2.37, 19.9], [6.35, 4.25, 20.87], [6.35, 1.39, 21.78], [4.23, 3.34, 22.71], [4.23, 0.56, 23.76], [6.35, 2.42, 24.48], [2.12, 7.15, 2.04], [4.23, 5.3, 2.77], [4.23, 8.08, 3.81], [2.12, 6.12, 4.74], [2.12, 8.98, 5.66], [4.22, 7.09, 6.63], [2.12, 5.23, 7.59], [2.12, 8.07, 8.51], [4.26, 6.09, 9.44], [4.22, 8.91, 10.48], [2.12, 7.05, 11.2], [4.23, 5.36, 12.25], [2.12, 5.36, 14.28], [4.23, 7.05, 15.31], [2.12, 8.9, 16.04], [2.12, 6.12, 17.08], [4.23, 8.08, 18.01], [4.23, 5.22, 18.93], [2.12, 7.1, 19.9], [4.23, 8.98, 20.87], [4.23, 6.12, 21.78], [2.12, 8.08, 22.71], [2.12, 5.3, 23.76], [4.23, 7.15, 24.48], [6.35, 7.15, 2.04], [8.46, 5.3, 2.77], [8.47, 8.08, 3.81], [6.35, 6.11, 4.75], [6.35, 8.98, 5.68], [8.47, 7.09, 6.63], [6.35, 5.28, 7.57], [6.35, 8.06, 8.51], [8.44, 6.09, 9.44], [8.47, 8.91, 10.48], [6.35, 7.06, 11.22], [8.47, 5.36, 12.25], [6.35, 5.36, 14.28], [8.46, 7.05, 15.31], [6.35, 8.9, 16.04], [6.35, 6.12, 17.09], [8.46, 8.08, 18.01], [8.46, 5.22, 18.93], [6.35, 7.1, 19.9], [8.46, 8.98, 20.87], [8.46, 6.12, 21.78], [6.35, 8.08, 22.71], [6.35, 5.3, 23.76], [8.46, 7.15, 24.48], [0.0, 0.48, 2.81], [0.0, 3.33, 3.79], [2.12, 1.42, 4.72], [2.12, 4.26, 5.72], [-0.0, 2.37, 6.63], [2.12, 0.47, 7.54], [2.12, 3.31, 8.52], [0.0, 4.26, 10.46], [2.12, 2.36, 11.37], [0.0, 0.55, 12.28], [2.12, 0.55, 14.24], [0.0, 2.36, 15.15], [2.12, 4.26, 16.07], [2.12, 1.41, 17.05], [0.0, 3.31, 18.0], [-0.0, 0.47, 18.98], [2.12, 2.37, 19.9], [0.0, 4.26, 20.81], [-0.0, 1.43, 21.8], [2.12, 3.33, 22.74], [2.12, 0.47, 23.72], [4.23, 0.48, 2.81], [4.23, 3.32, 3.79], [6.35, 1.42, 4.72], [6.35, 4.26, 5.72], [4.23, 2.37, 6.63], [6.35, 0.47, 7.55], [8.46, 1.4, 9.46], [4.24, 1.4, 9.47], [4.23, 4.26, 10.46], [6.35, 2.36, 11.37], [4.23, 0.55, 12.28], [6.35, 0.54, 14.25], [4.23, 2.36, 15.15], [6.35, 4.26, 16.07], [6.35, 1.41, 17.05], [4.23, 3.31, 18.0], [4.23, 0.47, 18.98], [6.35, 2.37, 19.9], [4.23, 4.26, 20.81], [4.23, 1.43, 21.8], [6.35, 3.33, 22.74], [6.35, 0.47, 23.72], [2.12, 5.2, 2.8], [2.12, 8.06, 3.79], [4.23, 6.15, 4.73], [4.23, 8.99, 5.72], [2.12, 7.1, 6.62], [4.24, 5.19, 7.55], [4.23, 8.04, 8.53], [2.12, 6.14, 9.47], [2.12, 8.99, 10.46], [4.23, 7.09, 11.36], [2.12, 5.28, 12.29], [4.23, 5.27, 14.25], [2.12, 7.09, 15.15], [4.23, 8.99, 16.07], [4.23, 6.14, 17.05], [2.12, 8.04, 17.99], [2.12, 5.21, 18.98], [4.23, 7.1, 19.9], [2.12, 8.99, 20.81], [2.12, 6.16, 21.8], [4.23, 8.06, 22.74], [4.23, 5.2, 23.72], [6.35, 5.2, 2.81], [6.35, 8.05, 3.79], [8.47, 6.15, 4.73], [8.46, 8.99, 5.72], [6.35, 7.09, 6.63], [8.46, 5.19, 7.55], [8.47, 8.04, 8.53], [6.35, 6.14, 9.48], [6.35, 8.99, 10.45], [8.47, 7.09, 11.36], [6.35, 5.28, 12.29], [8.46, 5.27, 14.25], [6.35, 7.1, 15.15], [8.46, 8.99, 16.07], [8.46, 6.14, 17.05], [6.35, 8.04, 18.0], [6.35, 5.21, 18.98], [8.46, 7.1, 19.9], [6.35, 8.99, 20.81], [6.35, 6.16, 21.8], [8.46, 8.06, 22.74], [8.46, 5.2, 23.72]], "top_of_the_easiest_route_A": [[2.12, 4.11, 1.01], [0.0, 4.11, 25.52], [6.35, 4.11, 1.01], [4.23, 4.11, 25.52], [4.23, 8.84, 1.01], [2.12, 8.84, 25.52], [8.46, 8.84, 1.01], [6.35, 8.84, 25.52], [0.0, 4.19, 0.98], [2.12, 2.37, 1.88], [0.0, 2.37, 24.65], [2.12, 4.19, 25.55], [4.23, 4.19, 0.98], [6.35, 2.37, 1.88], [4.23, 2.37, 24.65], [6.35, 4.19, 25.55], [2.12, 8.93, 0.98], [4.23, 7.1, 1.88], [2.12, 7.1, 24.65], [4.23, 8.93, 25.55], [6.35, 8.93, 0.98], [8.46, 7.1, 1.88], [6.35, 7.1, 24.65], [8.46, 8.93, 25.55], [-0.0, 2.42, 2.04], [2.11, 0.57, 2.77], [2.11, 3.35, 3.82], [-0.0, 1.38, 4.73], [-0.01, 4.26, 5.66], [2.11, 2.38, 6.62], [-0.01, 0.5, 7.59], [0.01, 3.33, 8.51], [2.09, 1.41, 9.39], [2.12, 4.3, 10.43], [-0.13, 2.38, 11.2], [2.19, 0.78, 12.3], [0.05, 0.72, 14.25], [2.13, 2.29, 15.29], [0.01, 4.17, 16.04], [0.02, 1.36, 17.11], [2.12, 3.33, 18.01], [2.13, 0.48, 18.93], [0.01, 2.36, 19.91], [2.12, 4.24, 20.87], [2.12, 1.38, 21.79], [0.0, 3.34, 22.71], [0.0, 0.56, 23.76], [2.12, 2.42, 24.49], [4.23, 2.42, 2.04], [6.35, 0.57, 2.77], [6.34, 3.35, 3.82], [4.22, 1.38, 4.74], [4.23, 4.25, 5.66], [6.34, 2.38, 6.62], [4.22, 0.51, 7.58], [4.2, 3.34, 8.51], [6.35, 1.38, 9.42], [6.32, 4.23, 10.46], [4.32, 2.36, 11.18], [6.19, 0.6, 12.22], [4.25, 0.61, 14.31], [6.36, 2.29, 15.33], [4.24, 4.16, 16.04], [4.23, 1.38, 17.1], [6.36, 3.34, 18.02], [6.36, 0.48, 18.94], [4.24, 2.36, 19.9], [6.35, 4.24, 20.87], [6.35, 1.38, 21.79], [4.24, 3.34, 22.71], [4.23, 0.56, 23.76], [6.35, 2.42, 24.49], [2.12, 7.15, 2.04], [4.23, 5.3, 2.77], [4.23, 8.07, 3.82], [2.11, 6.12, 4.73], [2.11, 8.98, 5.66], [4.22, 7.11, 6.62], [2.1, 5.21, 7.6], [2.11, 8.08, 8.54], [4.22, 6.11, 9.45], [4.18, 8.94, 10.46], [2.09, 7.09, 11.24], [4.2, 5.37, 12.26], [2.11, 5.34, 14.28], [4.24, 7.03, 15.32], [2.14, 8.89, 16.04], [2.12, 6.11, 17.1], [4.25, 8.06, 18.01], [4.24, 5.21, 18.93], [2.12, 7.09, 19.91], [4.24, 8.97, 20.87], [4.24, 6.11, 21.79], [2.12, 8.07, 22.71], [2.12, 5.3, 23.76], [4.23, 7.15, 24.49], [6.35, 7.15, 2.04], [8.46, 5.3, 2.77], [8.46, 8.07, 3.82], [6.34, 6.12, 4.73], [6.34, 8.97, 5.66], [8.46, 7.12, 6.63], [6.34, 5.23, 7.58], [6.32, 8.09, 8.54], [8.45, 6.11, 9.45], [8.47, 8.88, 10.38], [6.34, 7.07, 11.23], [8.46, 5.37, 12.25], [6.35, 5.35, 14.28], [8.47, 7.05, 15.31], [6.37, 8.9, 16.04], [6.36, 6.12, 17.09], [8.48, 8.07, 18.02], [8.47, 5.22, 18.94], [6.36, 7.09, 19.9], [8.47, 8.97, 20.86], [8.47, 6.11, 21.79], [6.35, 8.07, 22.71], [6.35, 5.3, 23.76], [8.46, 7.15, 24.49], [-0.0, 0.47, 2.8], [-0.0, 3.33, 3.78], [2.11, 1.43, 4.72], [2.11, 4.27, 5.71], [-0.01, 2.38, 6.62], [2.11, 0.47, 7.55], [2.1, 3.32, 8.52], [-0.01, 1.4, 9.45], [-0.01, 4.26, 10.46], [0.68, 1.86, 12.76], [2.17, 0.41, 14.28], [-0.01, 2.35, 15.28], [2.12, 4.24, 16.07], [2.13, 1.4, 17.06], [0.01, 3.3, 18.01], [0.01, 0.46, 19.0], [2.12, 2.36, 19.9], [0.01, 4.26, 20.81], [0.0, 1.42, 21.81], [2.12, 3.32, 22.75], [2.12, 0.47, 23.72], [4.23, 0.47, 2.8], [4.23, 3.33, 3.78], [6.34, 1.43, 4.72], [6.34, 4.27, 5.71], [4.22, 2.38, 6.62], [6.34, 0.47, 7.53], [6.34, 3.32, 8.51], [4.22, 1.42, 9.45], [4.21, 4.27, 10.45], [6.33, 2.36, 11.33], [4.24, 0.64, 12.28], [6.42, 0.56, 14.19], [4.25, 2.34, 15.17], [6.35, 4.25, 16.08], [6.36, 1.4, 17.06], [4.24, 3.3, 18.0], [4.24, 0.46, 18.99], [6.36, 2.36, 19.9], [4.24, 4.25, 20.81], [4.24, 1.42, 21.8], [6.35, 3.32, 22.75], [6.35, 0.47, 23.72], [2.11, 5.2, 2.8], [2.11, 8.06, 3.78], [4.22, 6.16, 4.73], [4.22, 9.0, 5.71], [2.11, 7.1, 6.63], [4.22, 5.21, 7.54], [4.22, 8.05, 8.52], [2.1, 6.16, 9.48], [2.08, 9.06, 10.52], [4.21, 7.12, 11.38], [2.1, 5.28, 12.28], [4.23, 5.26, 14.25], [2.13, 7.07, 15.17], [4.25, 8.98, 16.09], [4.24, 6.12, 17.06], [2.12, 8.02, 18.01], [2.12, 5.19, 18.99], [4.24, 7.09, 19.9], [2.12, 8.98, 20.82], [2.12, 6.15, 21.81], [4.24, 8.05, 22.75], [4.23, 5.2, 23.72], [6.35, 5.2, 2.8], [6.34, 8.06, 3.78], [8.46, 6.16, 4.73], [8.46, 9.0, 5.7], [6.34, 7.1, 6.63], [8.45, 5.21, 7.54], [8.44, 8.05, 8.52], [6.33, 6.16, 9.47], [6.33, 9.0, 10.46], [8.45, 7.11, 11.38], [6.34, 5.29, 12.28], [8.46, 5.26, 14.25], [6.36, 7.09, 15.15], [8.48, 8.99, 16.07], [8.47, 6.13, 17.06], [6.36, 8.03, 18.0], [6.36, 5.2, 18.99], [8.47, 7.09, 19.91], [6.35, 8.98, 20.82], [6.35, 6.15, 21.8], [8.47, 8.05, 22.75], [8.47, 5.2, 23.73]]}, "run_times": ["search for forms and paths on the learned potential PET-MAD (207 atoms): 2,938 s on 16 vCPUs (AMD EPYC).", "r²SCAN relaxations of forms, paths and saddles in the DFT code, 16 runs (127 to 207 atoms): 210 to 4,856 s each on 8 vCPUs (AMD EPYC, Intel Xeon).", "search for forms and paths on the learned potential PET-MAD, 7 runs (127 to 207 atoms): 3 to 400 s each on 8 vCPUs (AMD EPYC, Intel Xeon).", "r²SCAN relaxations of forms, paths and saddles in the DFT code, in which at least one calculation stopped for want of memory, 2 runs: 1,027 to 3,523 s each on 8 vCPUs (Intel Xeon).", "r²SCAN relaxations of forms, paths and saddles in the DFT code, 2 runs (207 atoms): 425 to 8,804 s each on 16 vCPUs (AMD EPYC, Intel Xeon).", "r²SCAN single point, with a search for lower electronic states, in the DFT code, 10 runs (128 to 208 atoms): 316 to 3,818 s each on 16 vCPUs (AMD EPYC, Intel Xeon).", "r²SCAN single point, with a search for lower electronic states, in the DFT code, in which at least one calculation stopped for want of memory, 3 runs (207 atoms): 1,131 to 2,533 s each on 16 vCPUs (AMD EPYC, Intel Xeon).", "r²SCAN single point, with a search for lower electronic states, in the DFT code, 6 runs (127 to 207 atoms): 32 to 87 s each on one H100.", "PBEsol stresses of the perfect crystal, for its lattice, in the DFT code (2 atoms): 5 s on 16 vCPUs (AMD EPYC).", "PBEsol single point, with a search for lower electronic states, in the DFT code, 6 runs (127 to 207 atoms): 24 to 48 s each on one H100.", "RPBE stresses of the perfect crystal, for its lattice, in the DFT code (2 atoms): 5 s on 16 vCPUs (AMD EPYC).", "RPBE single point, with a search for lower electronic states, in the DFT code, 6 runs (127 to 207 atoms): 19 to 45 s each on one H100.", "PBEsol single point, with a search for lower electronic states, in the DFT code, 2 runs (128 to 208 atoms): 151 to 520 s each on 16 vCPUs (AMD EPYC).", "RPBE single point, with a search for lower electronic states, in the DFT code, 2 runs (128 to 208 atoms): 141 to 496 s each on 16 vCPUs (AMD EPYC)."]}